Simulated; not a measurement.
{"formula": "CaPdPt2O6", "space_group": "Cmmm", "property": "surface energy and band edges", "of": {"face": "(1 1 0)", "terminations": ["O, with PdPt at 0.45 Å beneath it as cut", "2 O, with CaPt at 0.96 Å beneath it as cut"]}, "method": {"name": "r²SCAN on a slab", "program": "dft"}, "notes": ["The cut breaks 5.0 Ca–O (2.51 Å), 5.0 Pd–O (2.00 Å) and 5.0 Pt–O (2.01 Å) bonds per nm², for the two new faces together.", "The slab's two sides differ, so its energy and stress are their means, and any pair of numbers is in the order of the terminations.", "The slab is bare and stoichiometric. A learned potential (PET-OMat) chose its cut.", "The values leave out spin–orbit coupling."], "caution": "Some of these results are doubtful; see the notes after them.", "values": {"mean_surface_energy_J_per_m2": null, "ionisation_energy_eV": null, "electron_affinity_eV": null}, "structure": {"cell": {"a": 7.23, "b": 10.198, "c": 3.206}, "sites": [["Ca", "2a", 0, 0, 0], ["Pd", "2b", 0.5, 0, 0], ["Pt", "4f", 0.25, 0.25, 0.5], ["O", "4j", 0, 0.1631, 0.5], ["O", "8p", 0.2064, 0.3695, 0]], "relaxed_in": "r²SCAN", "starting_structure": "a guess, made by putting other elements into another crystal's structure, and relaxing or resizing it with learned potentials", "slab": {"atoms": 40, "thickness_A": 23.6, "surface_cell": {"a": 3.21, "b": 6.25, "gamma": 90.0}}}, "ground_state": {"method": "r²SCAN", "program": "dft", "energy_above_hull_meV_per_atom": 0, "magnetic_order": "none"}, "notes_on_the_results": {"notes": ["As cut, the slab has an electric field inside, from a polar cut or from charge that passes between its sides, and it wasn't relaxed. Another termination of this face needn't have one. Such a field tilts a slab's levels, and makes its energy depend on its thickness. So its figures are unreliable, and none is given as a value.", "The remaining notes are on the crystal's structure and ground state.", "In our tests on compounds of Rh, Ir, Pd, Pt or Au with oxygen or a halogen, so narrow a gap in r²SCAN was typically 45 to 65% narrower than HSE06's, which may itself be too wide."], "on_the_method": {"known_error": "None applies, since it gives no value."}}, "run_times": {"this_property": ["The learned potential PET-OMat, first guess at the structure, which DFT may not use (10 atoms): 8 s on 4 vCPUs (Intel Xeon).", "The learned potential PET-OMat, screening and relaxations of candidate slabs, 4 runs (at most 128 atoms): from 51 s (1 face) to 8.6 min (13 faces) on 16 vCPUs, summing to 13 min.", "r²SCAN relaxation in a fixed cell, 8 runs (cell with vacuum): from 50 s (60 atoms, 16 k-points, 5 steps) to 7.7 min (80 atoms, 30 k-points, 6 steps) on 16 vCPUs (Intel Xeon), summing to 19 min.", "r²SCAN single point, 17 runs: from 13 s (10 atoms, 1,701 k-points) to 8.5 min (80 atoms, 56 k-points, cell with vacuum) on 16 vCPUs (Intel Xeon), summing to 34 min.", "r²SCAN single point, 5 runs: from 22 s (10 atoms, 275 k-points) to 65 s (40 atoms, 9 k-points, cell with vacuum) on 4 vCPUs (Intel Xeon), summing to 2.9 min.", "r²SCAN single point with band energies, 2 runs (60 atoms, bands at 13 k-points, cell with vacuum): 34 s (16 k-points) and 5.5 min (81 k-points) on 16 vCPUs (Intel Xeon).", "r²SCAN single point with band energies (10 atoms, 150 k-points, bands at 1 k-point): 14 s on 4 vCPUs (Intel Xeon).", "HSE06 single point with band energies (10 atoms, 150 k-points, bands at 4 k-points): 23 s on 16 vCPUs (Intel Xeon).", "HSE06 single point, 3 runs (cell with vacuum): from 1.9 min (40 atoms, 9 k-points) to 4.4 min (50 atoms, 9 k-points) on 16 vCPUs (Intel Xeon), summing to 10 min.", "Together these used 22 vCPU-hours.", "These runs were for 5 cuts of its faces together."]}}